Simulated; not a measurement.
{"formula": "FrICl2", "space_group": "R-3m", "property": "Bader charges", "method": {"name": "r²SCAN+rVV10, with Bader's analysis of the density", "program": "our DFT code", "known_error": "In our tests on over 100 crystals, our DFT code's and VASP's mean charges of an element differed by 0.01 e in the median, and by about 0.3 e at most, in perchlorates, where our DFT code's match a calculation with all the electrons."}, "notes": ["A Bader charge is not an oxidation state: in a salt it's usually smaller, and in an alloy it also counts how the atoms share the space.", "Our own script averages the atoms' charges, and gives any maximum of the density on a bond between two like atoms of a non-metal or metalloid to those atoms.", "The values leave out spin–orbit coupling.", "The remaining notes are on the crystal's structure and ground state.", "Rough estimates, from structures that learned potentials relaxed, put some other structures of this formula higher, and DFT didn't calculate them.", "Nearly all the compounds of Fr from which the hull is built are copies of like elements' compounds, so a missing competing phase is likelier than usual.", "The gap of a halide in r²SCAN+rVV10 is typically 25 to 35% too narrow, by our tests."], "values": {"mean_charges_e": {"Fr": 0.88, "I": 0.29, "Cl": -0.59}, "mean_basin_volumes_Å3": {"Fr": 40.9, "I": 39.3, "Cl": 30.9}}, "structure": {"cell": {"a": 6.312, "c": 12.338}, "sites": [["Fr", "3a", 0, 0, 0], ["I", "3b", 0, 0, 0.5], ["Cl", "6c", 0, 0, 0.2928]], "relaxed_in": "r²SCAN+rVV10", "starting_structure": "a guess, made by putting other elements into another crystal's structure, with its cell estimated from like compounds, by learned potentials and a fit to DFT's volumes"}, "ground_state": {"method": "r²SCAN+rVV10", "program": "our DFT code", "energy_above_hull_meV_per_atom": 0, "magnetic_order": "none"}, "run_times": {"this_property": ["Our DFT code, r²SCAN+rVV10 single point with Bader charges (4 atoms, 7×7×7 k-mesh): 13 s on 4 vCPUs (Intel Xeon)."]}}